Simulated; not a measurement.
{"formula": "Rb2EuBr4", "space_group": "Pbam", "property": "magnetic ground state among collinear orders", "method": {"name": "r²SCAN+rVV10", "program": "dft", "known_error": "On compounds whose moments are Eu's in our tests, it told rightly whether a magnet has a net moment or is an antiferromagnet in 40 of 65, gave a net moment to 25 of the 51 antiferromagnets, and gave moments to all 6 that have no magnetic order. Its competing phases and elements may have used any of our builds. Put on one zero, their energies agreed within 0.13 meV per atom in nine of ten, but about one magnetic run in fifty ended in another state."}, "notes": ["The moments are spins alone, and a site's is that within a sphere whose radius is about 0.4 of its atom's shortest bond.", "r²SCAN can make the volume of a compound of divalent Eu 5% too small.", "r²SCAN puts europium's filled 4f states too high, so the real gap may be much wider than r²SCAN's."], "caution": "Some of these results are doubtful; see the notes after them.", "values": {"magnetic_order": "ferromagnetic", "kind_of_order_is_decided_in_this_method": false, "net_moment_μB_per_formula_unit": 7.0, "magnetisation_T": 0.31, "site_moments_μB": {"Eu": 6.89}, "list_of_orders": [{"order": "parallel spins", "energy_meV_per_magnetic_atom": 0}, {"order": "spins opposed in none of the Eu–Eu pairs at 4.67 Å and half at 7.94 Å", "energy_meV_per_magnetic_atom": 0.1}, {"order": "spins opposed in none of the Eu–Eu pairs at 4.67 Å and all at 7.94 Å", "energy_meV_per_magnetic_atom": 0.1}, {"order": "spins opposed in all of the Eu–Eu pairs at 4.67 Å and none at 7.94 Å", "energy_meV_per_magnetic_atom": 1.4}]}, "structure": {"cell": {"a": 8.467, "b": 13.425, "c": 4.669}, "sites": [["Rb", "4g", 0.0809, 0.3204, 0], ["Eu", "2b", 0, 0, 0.5], ["Br", "4g", 0.221, 0.0525, 0], ["Br", "4h", 0.1365, 0.7963, 0.5]], "relaxed_in": "r²SCAN+rVV10", "starting_structure": "a guess, made by putting other elements into another crystal's structure, and relaxing or resizing it with learned potentials"}, "ground_state": {"method": "r²SCAN+rVV10", "program": "dft", "energy_above_hull_meV_per_atom": 17}, "notes_on_the_results": {"notes": ["By their coarse meshes of k-points, the list's energies can be several meV off.", "The magnetic order is undecided, since the lowest states are too close to rank with confidence. One of them has opposed spins and no net moment, and the values are for another.", "This is the lowest state found from seven collinear starts. The list's distances and energies, per Eu, are from rougher runs with fewer k-points, on the structure relaxed from parallel spins. With the full k-points, and relaxed only where that promised a gain, the best other state of short period (spins opposed in none of the pairs at 4.67 Å and all at 7.94 Å) lies 0.1 meV per Eu higher. An order that turns over less often, as with two layers up and two down, or unevenly, as with one spin in four, lies closer to parallel spins, at +0.1 meV per Eu with the full k-points, but isn't counted as the best other state. The gap depends on the order: in r²SCAN+rVV10 and on the same k-points, another state, with opposed spins and no net moment, has a gap that is 0.08 eV wider. The list leaves out further states, from +1.4 up."]}}